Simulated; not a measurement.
{"series": "Adsorption of SiH3(NSi2H6) on β-Ga₂O₃(010)", "what_changes": "how the surface is ended", "about": "These values are gathered from the members' own records, and the series may have further members that aren't given here. A pair of members is compared in the methods that have both. The methods disagree on it if two put it in opposite orders, each by more than any stated margin, and it's otherwise too close to tell if one is within that margin. Signs are counted likewise. A percentage is null where the mean size is within the margin. Agreement between methods doesn't show that they're right.", "quantities": [{"quantity": "adsorption energy, in eV", "methods_and_checks": ["Plane-wave PAW DFT, with one adsorbate in a periodic slab's cell. A learned potential proposed the poses, r²SCAN+rVV10 relaxed the best, and the other functionals took its lowest structure, which they relaxed again on metals and left as it was elsewhere, so another form may be lower in them. Each value is for the lowest structure found in which the adsorbate stays whole, counted from the clean slab and the free adsorbate, and is negative for binding. A member that reacted in every start, or in effect in its lowest structure, is missing. Reactions weren't searched for and no barrier was calculated, so a member with no remark on a lower product may be only metastable too. Members can also differ in their cell, as each one's coverage shows, and unlike surfaces in their slab's thickness and in how fully they're ended."], "members": [{"member": "bare β-Ga₂O₃(010)", "note": "0.7 per nm²; Si bonded to the surface's O at 1.78 Å; counted from a metastable form of the clean slab; the search also met a lower product of a reaction, at -3.66 eV in r²SCAN+rVV10; its class is unchecked against measurements", "r²SCAN+rVV10": -2.19, "rev-vdW-DF2": -1.68, "RPBE-D3": -1.41, "HSE06-D3": -2.32, "ωB97M-V": -2.0}, {"member": "fluorinated β-Ga₂O₃(010), with 2.9 terminal F and 8.7 bridging F per nm²", "note": "0.7 per nm²; H bonded to the surface's Ga at 1.78 Å; counted from a metastable form of the clean slab; the search also met a lower product of a reaction, at -1.79 eV in r²SCAN+rVV10; its class is unchecked against measurements", "r²SCAN+rVV10": -1.31, "rev-vdW-DF2": -1.1, "RPBE-D3": -0.94, "HSE06-D3": -1.3, "ωB97M-V": -1.23}, {"member": "hydroxylated β-Ga₂O₃(010), with 5.8 terminal OH and 5.8 bridging OH per nm²", "note": "0.7 per nm²; no bond to the surface; counted from a metastable form of the clean slab; its class is unchecked against measurements", "r²SCAN+rVV10": -0.78, "rev-vdW-DF2": -0.62, "RPBE-D3": -0.63, "HSE06-D3": -0.86, "ωB97M-V": -0.83}], "agreement": {"margin": 0.05, "all methods": {"on_each_member's_sign": {"agree": 3, "disagree": 0}, "on_each_pair's_order": {"agree": 3, "disagree": 0}}, "rev-vdW-DF2 against r²SCAN+rVV10": {"on_each_member's_sign": {"agree": 3, "disagree": 0}, "on_each_pair's_order": {"agree": 3, "disagree": 0}, "mean_difference": 0.293, "mean_absolute_difference_as_percent_of_the_mean_size": 20.6, "mean_absolute_difference_in_changes_between_members_as_percent_of_their_mean_size": 24.8}, "RPBE-D3 against r²SCAN+rVV10": {"on_each_member's_sign": {"agree": 3, "disagree": 0}, "on_each_pair's_order": {"agree": 3, "disagree": 0}, "mean_difference": 0.433, "mean_absolute_difference_as_percent_of_the_mean_size": 30.4, "mean_absolute_difference_in_changes_between_members_as_percent_of_their_mean_size": 44.7}, "HSE06-D3 against r²SCAN+rVV10": {"on_each_member's_sign": {"agree": 3, "disagree": 0}, "on_each_pair's_order": {"agree": 3, "disagree": 0}, "mean_difference": -0.0667, "mean_absolute_difference_as_percent_of_the_mean_size": 5.1, "mean_absolute_difference_in_changes_between_members_as_percent_of_their_mean_size": 9.9}, "ωB97M-V against r²SCAN+rVV10": {"on_each_member's_sign": {"agree": 3, "disagree": 0}, "on_each_pair's_order": {"agree": 3, "disagree": 0}, "mean_difference": 0.0733, "mean_absolute_difference_as_percent_of_the_mean_size": 7.5, "mean_absolute_difference_in_changes_between_members_as_percent_of_their_mean_size": 17.0}}}]}